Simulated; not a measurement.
{"title": "A surface atom desorbs with its end groups (the surface: bare AlN(10-10); the earlier steps: 3 × HBr on one Al; what leaves with it: Br₃; the atom: Al)", "sort": "a surface atom desorbs with its end groups", "series": [{"series": "A surface atom desorbs with its end groups (the earlier steps: 3 × HBr on one cation; what leaves with it: Br₃)", "what_changes": "the surface and its site", "here": "bare AlN(10-10); Al"}, {"series": "A surface atom desorbs with its end groups (the surface: bare AlN(10-10); the earlier steps: 3 × HX on one Al; what leaves with it: X₃; the atom: Al)", "what_changes": "the halogen X", "here": "Br"}], "method": "The structures were to be converged with r²SCAN+rVV10 on a slab, in VASP 6.6.1, after any search for them with a learned potential.", "no_result": "The step wasn't searched, since the product of the earlier step *AlBr₂ + *N + HBr(g) → *AlBr₂–Br + *N–H rearranged as it relaxed. ", "run_times": ["search for the lowest product with the learned potential PET-MAD and D3(BJ), 5 runs (98 to 102 atoms): 210 to 594 s each on 16 vCPUs (AMD EPYC).", "r²SCAN+rVV10 relaxation in VASP, with the learned potential PET-MAD choosing the steps (96 atoms): 227 s on 16 vCPUs (AMD EPYC).", "r²SCAN+rVV10 single point in VASP, after a rough start in RPBE, 10 runs (96 to 102 atoms): 160 to 209 s each on 32 vCPUs (AMD EPYC, Intel Xeon).", "r²SCAN+rVV10 relaxation of a molecule in VASP, with the learned potential PET-MAD choosing the steps (2 atoms): 61 s on 8 vCPUs (AMD EPYC).", "r²SCAN+rVV10 single point of a molecule in VASP, after a rough start in RPBE (2 atoms): 95 s on 8 vCPUs (AMD EPYC).", "r²SCAN+rVV10 relaxation in VASP, with the learned potential PET-MAD choosing the steps, 9 runs (98 to 102 atoms): 136 to 471 s each on 32 vCPUs (AMD EPYC, Intel Xeon)."]}